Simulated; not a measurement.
{"series": "Local modes of C_Al–Mg_Al in α-Al₂O₃, by charge", "what_changes": "the charge", "about": "These values are gathered from the members' own records, and the series may have further members that aren't given here. A pair of members is compared in the methods that have both. The methods disagree on it if two put it in opposite orders, each by more than any stated margin, and it's otherwise too close to tell if one is within that margin. Signs are counted likewise. A percentage is null where the mean size is within the margin. Agreement between methods doesn't show that they're right.", "quantities": [{"quantity": "the harmonic wavenumber of the highest local vibrational mode of the defect's light atoms and their neighbours, in cm⁻¹", "methods_and_checks": ["Plane-wave PAW DFT in VASP, by finite displacements, in cells of 64 to 224 sites. Each method relaxes the defect itself, on one fixed lattice. A mode counts as local only outside the host's phonon bands, so a defect with none may still vibrate faster than one whose mode lies in a gap between them. Another method's value is for the mode that is highest in r²SCAN, though it may not be that method's own highest. It's r²SCAN's value times their ratio, which may be from a smaller cell or fewer k-points. A small v is a vacancy. For modes of heavier atoms, r²SCAN passed a check against 45 measured lines in semiconductors, with none in an oxide. It found no mode for one. Its harmonic values of the rest were 2.0% off on average and 9% at worst, and its changes between defects in one host were 8% off, with the right sign in 269 of the 270 that were over 3%. HSE06 was about 2% off, and PBEsol and RPBE 3 to 4% too low."], "members": [{"member": "-1", "note": "In r²SCAN it lies 29% above the host's phonon bands. The light atom with the largest share is C (70%), which is nearest to O at 1.37 Å and O at 1.41 Å.", "r²SCAN": 1130.0, "HSE06": 1181.0, "PBEsol": 1140.0, "RPBE": 1123.0}, {"member": "0", "note": "In r²SCAN it lies 68% above the host's phonon bands. The light atom with the largest share is C (74%), which is nearest to O at 1.27 Å and O at 1.30 Å.", "r²SCAN": 1475.0, "HSE06": 1515.0, "PBEsol": 1464.0, "RPBE": 1452.0}, {"member": "+3", "note": "In r²SCAN it lies 65% above the host's phonon bands. The light atom with the largest share is C (73%), which is nearest to O at 1.28 Å and O at 1.30 Å. Its spin is undecided.", "r²SCAN": 1446.0, "HSE06": 1495.0, "PBEsol": 1441.0, "RPBE": 1429.0}], "agreement": {"margin": 10.0, "all methods": {"on_each_member's_sign": {"agree": 3, "disagree": 0}, "on_each_pair's_order": {"agree": 3, "disagree": 0}}, "HSE06 against r²SCAN": {"on_each_member's_sign": {"agree": 3, "disagree": 0}, "on_each_pair's_order": {"agree": 3, "disagree": 0}, "mean_difference": 46.7, "mean_absolute_difference_as_percent_of_the_mean_size": 3.5, "mean_absolute_difference_in_changes_between_members_as_percent_of_their_mean_size": 3.2}, "PBEsol against r²SCAN": {"on_each_member's_sign": {"agree": 3, "disagree": 0}, "on_each_pair's_order": {"agree": 3, "disagree": 0}, "mean_difference": -2.0, "mean_absolute_difference_as_percent_of_the_mean_size": 0.6, "mean_absolute_difference_in_changes_between_members_as_percent_of_their_mean_size": 6.1}, "RPBE against r²SCAN": {"on_each_member's_sign": {"agree": 3, "disagree": 0}, "on_each_pair's_order": {"agree": 3, "disagree": 0}, "mean_difference": -15.7, "mean_absolute_difference_as_percent_of_the_mean_size": 1.2, "mean_absolute_difference_in_changes_between_members_as_percent_of_their_mean_size": 4.6}}}]}